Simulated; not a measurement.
{"formula": "Bi6ZrO8(PO4)2", "space_group": "C2", "property": "Bader charges", "method": {"name": "r²SCAN, with Bader's analysis of the density", "program": "our DFT code", "known_error": "In our tests on over 100 crystals, our DFT code's and VASP's mean charges of an element differed by 0.01 e in the median, and by about 0.3 e at most, in perchlorates, where our DFT code's match a calculation with all the electrons."}, "notes": ["Sites are numbered by element in the order of the structure's list, and are given only where an element's atoms differ by 0.05 e or more.", "A Bader charge is not an oxidation state: in a salt it's usually smaller, and in an alloy it also counts how the atoms share the space.", "Our own script averages the atoms' charges, and gives any maximum of the density on a bond between two like atoms of a non-metal or metalloid to those atoms.", "The values leave out spin–orbit coupling.", "The remaining notes are on the crystal's structure and ground state.", "With spin–orbit coupling a gap in r²SCAN is usually too narrow, so it needn't be nearer the real one than the gap without."], "values": {"mean_charges_e": {"Bi": 1.99, "Zr": 2.71, "P": 3.86, "O": -1.4}, "charges_of_unlike_sites_e": {"Bi1": 1.99, "Bi2": 2.03, "Bi3": 1.97, "O1": -1.24, "O2": -1.25, "O3": -1.55, "O4": -1.54, "O5": -1.56, "O6": -1.24, "O7": -1.23, "O8": -1.29, "O9": -1.55}, "mean_basin_volumes_Å3": {"Bi": 18.9, "Zr": 10.1, "P": 2.9, "O": 14.3}}, "structure": {"cell": {"a": 15.544, "b": 5.476, "c": 11.421, "beta": 132.69}, "sites": [["Bi", "4c", 0.0088, 0, 0.35], ["Bi", "4c", 0.1649, 0.4969, 0.6778], ["Bi", "4c", 0.1795, 0.5591, 0.0169], ["Zr", "2a", 0, 0.9924, 0], ["P", "4c", 0.1341, 0.4889, 0.2798], ["O", "2b", 0, 0.2511, 0.5], ["O", "2b", 0, 0.7656, 0.5], ["O", "4c", 0.0508, 0.7039, 0.1678], ["O", "4c", 0.0708, 0.2521, 0.175], ["O", "4c", 0.1402, 0.474, 0.4174], ["O", "4c", 0.1463, 0.7383, 0.8187], ["O", "4c", 0.1473, 0.232, 0.8144], ["O", "4c", 0.153, 0.9319, 0.0577], ["O", "4c", 0.2501, 0.5139, 0.3198]], "relaxed_in": "r²SCAN", "starting_structure": "a guess, made by putting other elements into another crystal's structure, and relaxing or resizing it with learned potentials"}, "ground_state": {"method": "r²SCAN", "program": "our DFT code", "energy_above_hull_meV_per_atom": 0, "magnetic_order": "none"}, "notes_on_the_results": {"notes": ["The remaining notes are on the crystal's structure and ground state.", "Without spin–orbit coupling, a wide gap in r²SCAN of an oxide of Bi is typically within about 10% of the measured edge of absorption."]}, "run_times": {"this_property": ["Our DFT code, r²SCAN single point with Bader charges (25 atoms, 144 k-points): 28 s on 16 vCPUs (AMD EPYC)."]}}